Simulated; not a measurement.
{"reaction": "Si(CH3)2(OCH3)2 + Al(CH3)3 → Si(CH3)3(OCH3) + Al(CH3O)(CH3)2", "what": "Exchange of ligands in the gas: CH3O on Si changes places with CH3 on the Al of Al(CH3)3.", "about": "One reaction of two uncharged molecules in the gas. The first is a precursor for atomic layer or chemical vapour deposition, a fragment of one or the product of its earlier exchanges, and the other a co-reactant, etchant, by-product or radical that it may meet. Such reactions run where doses overlap, and are only analogues of those on a surface. The reaction was listed by rule, so the same pair may react faster in another way, and its molecules may never have been made. Each is taken as a monomer, though some, such as BH3 and many of Al's, dimerise. Formulas show which atoms are joined, and no multiple bonds.", "method": {"program": "PySCF 2.15.1, in Gaussian basis sets with density fitting. Elements beyond Kr have scalar-relativistic core potentials, and lighter ones no relativity.", "search": "The learned potential OrbMol-v2 searched each molecule's shapes, conformers and spins. It sought the path from random guesses with the bonds half made, and by drawing the free molecules together, and followed each saddle down on both sides. Isomers of one complex are taken to interconvert freely.", "structures": "The lowest few forms of each molecule and the lowest path's saddles were relaxed in ωB97X-D3(BJ), in def2-TZVP with def2-SVP on C and H. So were that path's intermediates, and the reactants' complex and the deepest one where the potential binds them by over 34 kJ/mol, in one whole spin. That functional also gave the harmonic vibrations (by finite differences), the dipoles, the Mayer bond orders and the Hirshfeld charges, whose free atoms are spherical, spin-restricted Hartree–Fock ones.", "energies": "Single points on those structures in def2-TZVPD, with no counterpoise correction. ωB97M-V is the main method, and each molecule has the spin that is lowest in it. Open shells are unrestricted, and so is a singlet saddle, pair's complex or molecule with a partly filled d shell, where ωB97X-D3(BJ) finds that lower. Those states were tested for stability only in that functional, from which the others start. The d⁰ molecules of Cr, Ru and Os were tested too, unless a doubt says otherwise, but are taken as open shells only where all four functionals prefer that by 8 kJ/mol or more, since exact exchange favours it. Other singlet molecules are restricted and untested. r²SCAN has no exact exchange, and usually puts barriers too low. Spin–orbit coupling is left out, but for the levels of free O, OH and halogen atoms, which are from separate first-order PBE0 runs in our DFT code.", "CCSD(T)": "On restricted Hartree–Fock orbitals with a frozen core, in def2-TZVPP, plus MP2's change on going to def2-QZVPP. It isn't extrapolated to a complete basis. Transition metals' outer s and p shells, and the d shells of Ga to Br and In to I, are correlated in these valence bases with no counterpoise correction, which overbinds their saddles and complexes (by up to 26 kJ/mol, or 39%, in a few tests in MP2).", "thermal_terms": "Ideal gases at 1 bar, of rigid rotors with unscaled harmonic vibrations, each in one conformer. The entropy of modes under about 100 cm⁻¹ is damped by Grimme's formula. All the methods share these terms.", "rates": "Transition-state theory from the free reactants over each saddle, with Eckart's tunnelling. That is in series with their meeting, as hard spheres 5 Å across, and with the products' parting, by detailed balance with such a meeting (or for a single product, with its falling apart at kT/h). They're forward rates, in the limit of high pressure, with any complex in a steady state. An error of 10 kJ/mol changes one eightfold at 300 °C. The shared entropies' error can be tenfold too, and isn't in the spread."}, "known_errors": ["Against measurements on small molecules, ωB97M-V missed three of our five marks. Its reaction enthalpies are off by 7 kJ/mol on average (8%) in 27 cases with no transition metal, which passed, and by 20 (24%) in 14 with one, which missed. Its 16 rates of abstraction are off threefold on average, which passed. Its 12 other rates are off twentyfold, and their changes between like cases by 106%, which missed. The worst are its only two of transition metals: Ti(NMe2)4 with NH3 is ten million times too slow, for no known reason, and Fe(CO)4 with H2, which changes spin, 20,000 times too fast. Its 20 activation energies are off by 7 kJ/mol (42%), which missed. In that order CCSD(T), which lacks that Ti case, is off by 6%, 16%, elevenfold, eightfold and 21%. Four more cases have no calculated rate. Nearly all the rates are of silanes and germanes, and none is of Mo, W, Ru, Rh or Ir, nor of an exchange between centres, a silylation, an addition to an oxo or a transfer of O.", "In 47 random cases with a rate, most of them small, a separate search from other random starts gave one over ten times higher in 1 (2%), by 300,000 times, and over ten times lower in 2.", "DFT refines only the potential's lowest saddle for a stage, unless that fails. "], "molecules": {"Si(CH3)2(OCH3)2": {"spin": "singlet", "reacting_bonds": ["Si–O 1.65 Å, order 1.15"], "charges_e": ["Si +0.47"], "dipole_D": 0.35, "symmetry_number": 2}, "Al(CH3)3": {"spin": "singlet", "reacting_bonds": ["Al–C 1.96 Å, order 1.05"], "dipole_D": 0.01, "symmetry_number": 6}, "Si(CH3)3(OCH3)": {"spin": "singlet", "reacting_bonds": ["Si–C 1.86 Å, order 1.15"], "charges_e": ["Si +0.43"], "dipole_D": 1.14, "symmetry_number": 1}, "Al(CH3O)(CH3)2": {"spin": "singlet", "reacting_bonds": ["Al–O 1.70 Å, order 1.14"], "charges_e": ["Al +0.62"], "dipole_D": 1.07, "symmetry_number": 1}}, "reaction_enthalpy_at_298_K_kJ_mol": {"ωB97M-V": -25.4, "PW6B95-D3(BJ)": -27.0, "PBE0-D3(BJ)": -27.5, "r²SCAN-D4": -27.5, "CCSD(T)": -26.5, "range": "2.1 kJ/mol, 8% of their mean size", "signs": "agree"}, "of_which_zero_point_kJ_mol": 3.2, "reaction_entropy_at_298_K_J_mol_K": 6.2, "ωB97M-V_reaction_free_energy_at_1_bar_kJ_mol": {"100 °C": -28.2, "200 °C": -29.4, "300 °C": -30.7, "400 °C": -32.1}, "paths": [{"whole_spin": "singlet", "tries": 176, "path": "The lowest found. A lower one may exist.", "stages": [{"saddle_between": "the reactants' complex and the products' complex, by descents on the potential, whose saddle is like this one", "imaginary_mode_cm-1": "161i", "enthalpy_over_the_free_reactants_at_298_K_kJ_mol": {"ωB97M-V": 35.0, "PW6B95-D3(BJ)": 30.0, "PBE0-D3(BJ)": 32.6, "r²SCAN-D4": 30.8, "range": "5.0 kJ/mol, 16% of their mean size", "signs": "agree"}, "of_which_zero_point_kJ_mol": 12.2, "entropy_at_298_K_J_mol_K": -219.7, "parting": ["Si–O 1.85 Å, order 0.65", "Al–C 2.10 Å, order 0.57"], "forming": ["Si–C 2.25 Å, order 0.58", "Al–O 1.81 Å, order 0.65"], "charge_on_the_first_reactants_atoms_e": 0.0, "structure_Å": "C 0.00 0.00 0.00; H -0.91 0.61 0.10; H -0.07 -0.57 -0.94; H 0.01 -0.72 0.84; O 1.11 0.86 0.02; Si 2.74 0.42 0.05; C 3.34 0.15 1.81; H 4.27 -0.43 1.83; H 2.58 -0.44 2.35; H 3.51 1.08 2.36; C 2.57 -1.33 -0.65; H 3.51 -1.89 -0.61; H 1.83 -1.90 -0.07; H 2.23 -1.33 -1.70; O 3.06 2.24 -0.03; C 2.24 3.23 0.59; H 1.30 3.37 0.03; H 1.99 2.93 1.61; H 2.81 4.18 0.61; Al 3.84 2.34 -1.66; C 4.61 0.44 -1.19; H 4.48 -0.26 -2.03; H 5.02 -0.11 -0.34; H 5.48 1.08 -1.45; C 5.19 3.76 -1.70; H 4.71 4.76 -1.74; H 5.84 3.76 -0.81; H 5.84 3.70 -2.59; C 2.58 2.11 -3.14; H 3.10 1.79 -4.06; H 1.81 1.36 -2.92; H 2.06 3.05 -3.38"}], "lowest_complexes_found": [{"what": "the products' complex", "enthalpy_over_the_free_reactants_at_298_K_kJ_mol": {"ωB97M-V": -116.6, "PW6B95-D3(BJ)": -116.1, "PBE0-D3(BJ)": -115.0, "r²SCAN-D4": -117.1, "range": "2.1 kJ/mol, 2% of their mean size", "signs": "agree"}, "entropy_at_298_K_J_mol_K": -186.2, "parting": ["Si–O 3.16 Å, order 0.03", "Al–C 3.84 Å, order 0.00"], "forming": ["Si–C 1.85 Å, order 1.20", "Al–O 1.74 Å, order 0.96"], "other_bonds_between_the_two": ["O–Al 1.96 Å, order 0.45"], "charge_on_the_first_reactants_atoms_e": 0.07}, {"what": "the reactants' complex", "enthalpy_over_the_free_reactants_at_298_K_kJ_mol": {"ωB97M-V": -83.7, "PW6B95-D3(BJ)": -82.7, "PBE0-D3(BJ)": -79.4, "r²SCAN-D4": -81.8, "range": "4.3 kJ/mol, 5% of their mean size", "signs": "agree"}, "entropy_at_298_K_J_mol_K": -194.6, "parting": ["Si–O 1.71 Å, order 0.89", "Al–C 1.98 Å, order 1.03"], "forming": ["Si–C 3.65 Å, order 0.02", "Al–O 2.01 Å, order 0.39"], "charge_on_the_first_reactants_atoms_e": 0.3}]}], "rates": {"°C": [100, 200, 300, 400], "log10_rate_constant_cm3_per_molecule_and_s": {"ωB97M-V": [-22.7, -21.4, -20.5, -19.8], "PW6B95-D3(BJ)": [-22.0, -20.8, -20.0, -19.4], "PBE0-D3(BJ)": [-22.4, -21.1, -20.3, -19.6], "r²SCAN-D4": [-22.1, -20.9, -20.1, -19.5], "range": [0.7, 0.6, 0.5, 0.4]}, "ωB97M-V_log10_chance_per_collision": [-13.2, -12.0, -11.1, -10.5], "ωB97M-V_limited_at_300_°C_by": "a saddle", "ωB97M-V_tunnelling_factor_at_the_highest_saddle": [1.0, 1.0, 1.0, 1.0]}, "run_times": ["search over shapes, conformers and spins, with the learned potential OrbMol-v2, 4 runs (13 to 19 atoms): 26 to 51 s each on 4 vCPUs (AMD EPYC).", "ωB97X-D3(BJ) relaxations and vibrations, and single points in four functionals, in PySCF, 3 runs (14 to 19 atoms): 233 to 744 s each on 8 vCPUs (AMD EPYC).", "ωB97X-D3(BJ) relaxations and vibrations, and single points in four functionals, in PySCF (13 atoms): 320 s on 4 vCPUs (AMD EPYC).", "search for a reaction's path, with the learned potential OrbMol-v2, 2 runs (32 atoms): 1,147 to 2,236 s each on 16 vCPUs (AMD EPYC, Intel Xeon).", "ωB97X-D3(BJ) saddle search and vibrations, and single points in four functionals, in PySCF (32 atoms): 2,293 s on 16 vCPUs (AMD EPYC).", "ωB97X-D3(BJ) relaxation of a complex, its vibrations, and single points in four functionals, in PySCF, 2 runs (32 atoms): 2,320 to 2,363 s each on 16 vCPUs (AMD EPYC).", "CCSD(T) in a triple-zeta basis, and MP2 in that and a quadruple-zeta one, in PySCF, 2 runs (18 to 19 atoms): 2,697 to 3,330 s each on 16 vCPUs (AMD EPYC).", "CCSD(T) in a triple-zeta basis, and MP2 in that and a quadruple-zeta one, in PySCF, 2 runs (13 to 14 atoms): 398 to 922 s each on 8 vCPUs (AMD EPYC)."]}